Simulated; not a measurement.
{"property": "local vibrational modes of a defect", "host": "crystalline InGaZnO₄, with Ga and Zn ordered in rows", "formula": "InGaZnO4", "defect": "Al on a site of Ga paired with Si on a site of Ga", "symbol": "Al_Ga–Si_Ga", "charge": "+1", "space_group_of_the_host": "P2/m", "series": ["Local modes of Si on a site of Ga paired with another defect, in crystalline InGaZnO₄, with Ga and Zn ordered in rows", "Local modes of Al_Ga–Si_Ga in crystalline InGaZnO₄, with Ga and Zn ordered in rows, by charge", "Local modes of Al_Ga–Si_Ga(+1) across hosts"], "method": "Every value is calculated by DFT, and not measured, in the plane-wave PAW program VASP 6.6.1, and is in the meta-GGA r²SCAN unless it's under another method's name. The cell has 84 sites, on the lattice of r²SCAN in our DFT code, with one mean-value k-point, a cutoff of 500 eV and the PAW files Al, Ga_d_GW, In_d, O_GW_new, Si and Zn_GW. Its charge has a uniform background, and its forces no correction for that. Each run began with a rough one in PBEsol, from neutral atoms, whose mismatch in charge can set off a BRMIX warning there. The form and spin that it starts from were the lowest at this charge in HSE06, in a search of many sites, shapes and spins in our DFT code, on an earlier build, in which this charge is stable for some Fermi levels. That leaves out states whose carrier spreads into the host's bands. Such a search misses a lower form in about 4% of cases. r²SCAN relaxed that start, and moved each light atom (Si#2 and Al#1) by ±0.02 Å along three axes. The other force constants began as the perfect supercell's in r²SCAN, with guessed springs for new bonds. Those that a local mode needs were then calculated, by further moves along it, until at least 95% of it lay along calculated moves. That analysis is by our own code. To compare methods, the screened hybrid HSE06 and the GGAs PBEsol and RPBE were each set to relax the defect in that cell, and to move it there along the highest of those modes, up to three (only the highest of a degenerate set), allowing for a small change in their shape. All keep that one lattice. Each method's own would change its values. There is no dispersion term, spin–orbit coupling, temperature or zero-point expansion of the lattice.", "lab_check": "For modes of heavier atoms, r²SCAN passed a check against 45 measured lines in semiconductors, with none in an oxide. It found no mode for one. Its harmonic values of the rest were 2.0% off on average and 9% at worst, and its changes between defects in one host were 8% off, with the right sign in 269 of the 270 that were over 3%. HSE06 was about 2% off, and PBEsol and RPBE 3 to 4% too low. Over both H and heavier atoms, 45 isotope shifts were 4.6% off. Most of the measured lines were read in abstracts, reviews and tables, and no mode in a gap of the host's bands was among them.", "known_error": "In 95 defects in oxides, nitrides and other crystals with wide gaps, a cell of about twice this size changed local modes by 0.5% on average and 2.6% at most, but for one that relaxed otherwise. A 2×2×2 k-mesh changed those of about 120 defects by 0.2% on average and 3% at most. Harder PAW files at 950 eV changed 115 defects' modes by 0.5% on average and 7% at most. Moving every atom changed three defects' by at most 0.2%. A mode near a band's edge can count as local in one cell and not in another, and one can be missed if it's weakly localised, above all in a gap, or if it lies mostly on a displaced neighbour. Under 1,000 cm⁻¹ HSE06's values, which come from its forces, are now and then rough. ", "definitions": "A local mode here lies outside the perfect crystal's phonon bands (over 1% above their top, or in a gap and 2.5% clear of them), and has at least 30% of its kinetic energy on the light atoms and their neighbours. The defect's other atoms may have modes of their own, which are given apart, and only where they were calculated and lie over 2% above the bands. The point group is that of the atoms within about 3 Å of the defect, to 0.05 Å. Modes that it makes degenerate are given as one, at their mean, since the cell's shape and its k-points can split them, and can lower the point group too. Wavenumbers are harmonic unless they're called anharmonic, and are for each element's commonest isotope. Whether a mode shows in infrared absorption or Raman scattering isn't calculated. A light atom's force constants and own wavenumbers are with every other atom held, along its three principal axes, and aren't lines of a spectrum. Its quartiles are those of the wavenumbers among which its kinetic energy along that axis is shared once all atoms move. Inside the host's bands these are rough, since they rest mostly on the perfect crystal's force constants, and are no sharp lines. A small v is a vacancy.", "structure_in_r²SCAN": {"shape": "One Al lies on a 5-fold site of Ga, with 4 O at 1.74 to 1.80 Å. One Si lies 0.30 Å from a 5-fold site of Ga, with 4 O at 1.63 to 1.67 Å. Those two atoms are 3.48 Å apart.", "point_group": "C1, but within 0.15 Å of Cs", "atoms_Å": {"Al#1": "0.000 0.000 0.000", "Si#2": "1.591 0.902 -2.958", "O#3": "0.219 0.109 -2.570", "O#4": "1.562 2.510 -2.545", "O#5": "2.975 0.090 -2.529", "O#6": "1.630 0.910 -4.630", "O#7": "1.495 0.858 -0.265", "O#8": "-1.507 0.875 -0.444", "O#9": "0.018 -1.750 -0.425", "O#10": "-0.068 -0.018 1.804"}, "largest_force_left_eV/Å": 0.008}, "electrons_in_r²SCAN": {"net_spin_μB": 0, "least_gap_within_one_spin_at_the_k_point_eV": 2.9, "energies_of_other_net_spins_above_it_unrelaxed_eV": {"2 μB": 2.89}}, "top_of_the_host's_phonon_bands_in_r²SCAN": "697 cm⁻¹, from the force constants of a perfect cell of 168 sites. Those lack the long-range field of the longest longitudinal optical waves, which may lie higher, or in a gap. Without that field a gap among the optical bands can also close, and a mode in it then isn't listed.", "local_modes": [{"r²SCAN_wavenumber_cm⁻¹": 911, "degeneracy": 1, "lies": "31% above the host's phonon bands", "motion": "It mainly stretches O#3–Si#2.", "shares_of_its_kinetic_energy": {"O#3": 0.52, "Si#2": 0.41}, "moves_for_a_longest_of_1": {"Al#1": "0.05 0.02 0.06", "Si#2": "0.58 0.33 -0.09", "O#3": "-0.84 -0.49 0.21", "O#4": "-0.03 -0.16 -0.04", "O#5": "-0.17 0.06 -0.05", "O#7": "-0.09 -0.05 0.01", "O#8": "0.03 -0.04 -0.05", "O#9": "-0.02 0.05 -0.05", "O#10": "0.00 0.00 -0.05"}, "changes_of_bonds_with_those_moves": {"Si#2–O#3": 1.66, "Si#2–O#5": -0.49, "Si#2–O#4": -0.45, "Al#1–O#7": -0.15, "Al#1–O#10": -0.11}, "isotopes_in_r²SCAN": [{"change": "³⁰Si in place of ²⁸Si at Si#2", "wavenumber_cm⁻¹": 899, "shift_cm⁻¹": -12.2}, {"change": "¹⁸O in place of ¹⁶O at O#3", "wavenumber_cm⁻¹": 886, "shift_cm⁻¹": -24.8}], "by_method_cm⁻¹": {"r²SCAN": 911, "HSE06": 917, "PBEsol": 871, "RPBE": 895}, "methods'_range_as_%_of_their_mean": 5.0}, {"r²SCAN_wavenumber_cm⁻¹": 853, "degeneracy": 1, "lies": "22% above the host's phonon bands", "shares_of_its_kinetic_energy": {"Si#2": 0.44, "O#5": 0.26, "O#4": 0.25}, "moves_for_a_longest_of_1": {"Si#2": "-0.49 0.85 -0.01", "O#3": "0.01 -0.07 0.01", "O#4": "0.09 -0.95 -0.23", "O#5": "0.80 -0.55 0.23", "O#7": "0.05 -0.07 0.00"}, "changes_of_bonds_with_those_moves": {"Si#2–O#5": 1.82, "Si#2–O#4": -1.81}, "isotopes_in_r²SCAN": [{"change": "³⁰Si in place of ²⁸Si at Si#2", "wavenumber_cm⁻¹": 841, "shift_cm⁻¹": -12.4}], "by_method_cm⁻¹": {"r²SCAN": 853, "HSE06": 858, "PBEsol": 828, "RPBE": 847}, "methods'_range_as_%_of_their_mean": 3.6}, {"r²SCAN_wavenumber_cm⁻¹": 821, "degeneracy": 1, "lies": "18% above the host's phonon bands", "shares_of_its_kinetic_energy": {"O#6": 0.62, "Si#2": 0.16, "O#7": 0.05, "Al#1": 0.04, "O#4": 0.04, "O#5": 0.04}, "moves_for_a_longest_of_1": {"Al#1": "0.15 0.10 -0.05", "Si#2": "-0.04 -0.02 0.38", "O#3": "-0.13 -0.08 0.05", "O#4": "-0.03 0.23 0.05", "O#5": "0.19 -0.14 0.05", "O#6": "0.03 0.03 -1.00", "O#7": "-0.23 -0.13 0.09", "O#8": "-0.05 0.01 0.00", "O#9": "-0.01 -0.07 0.01", "O#10": "-0.01 -0.02 0.05"}, "changes_of_bonds_with_those_moves": {"Si#2–O#5": 0.17, "Si#2–O#4": 0.17, "Si#2–O#6": 1.38, "Al#1–O#7": -0.46, "Al#1–O#8": 0.12, "Al#1–O#9": 0.14, "Al#1–O#10": 0.11}, "isotopes_in_r²SCAN": [{"change": "³⁰Si in place of ²⁸Si at Si#2", "wavenumber_cm⁻¹": 817, "shift_cm⁻¹": -3.9}, {"change": "¹⁸O in place of ¹⁶O at O#6", "no_value": "It then mixes with other modes, or no longer counts as local."}], "by_method_cm⁻¹": {"r²SCAN": 821, "HSE06": 827, "PBEsol": 778, "RPBE": 800}, "methods'_range_as_%_of_their_mean": 6.1}, {"r²SCAN_wavenumber_cm⁻¹": 795, "degeneracy": 1, "lies": "14% above the host's phonon bands", "shares_of_its_kinetic_energy": {"O#4": 0.23, "O#7": 0.22, "O#5": 0.22, "O#3": 0.11, "Al#1": 0.1, "Si#2": 0.08}, "moves_for_a_longest_of_1": {"Al#1": "-0.45 -0.26 0.02", "Si#2": "-0.15 -0.11 -0.40", "O#3": "-0.58 -0.34 0.14", "O#4": "-0.02 0.95 0.31", "O#5": "0.80 -0.47 0.31", "O#6": "0.02 0.01 -0.15", "O#7": "0.85 0.49 -0.03", "O#8": "0.09 -0.03 0.01", "O#9": "0.02 0.09 0.00", "O#10": "0.01 0.02 0.07"}, "changes_of_bonds_with_those_moves": {"Si#2–O#3": 0.61, "Si#2–O#5": 1.15, "Si#2–O#4": 1.2, "Si#2–O#6": -0.25, "Al#1–O#7": 1.49, "Al#1–O#8": -0.33, "Al#1–O#9": -0.32}, "isotopes_in_r²SCAN": [{"change": "³⁰Si in place of ²⁸Si at Si#2", "wavenumber_cm⁻¹": 793, "shift_cm⁻¹": -1.3}]}, {"r²SCAN_wavenumber_cm⁻¹": 789, "degeneracy": 1, "lies": "13% above the host's phonon bands", "shares_of_its_kinetic_energy": {"O#7": 0.36, "Al#1": 0.17, "Si#2": 0.11, "O#4": 0.11, "O#5": 0.11, "O#6": 0.08}, "moves_for_a_longest_of_1": {"Al#1": "-0.48 -0.25 0.01", "Si#2": "0.15 0.09 0.39", "O#3": "0.14 0.08 -0.06", "O#4": "0.05 -0.55 -0.08", "O#5": "-0.45 0.31 -0.09", "O#6": "0.02 0.01 -0.46", "O#7": "0.86 0.50 -0.09", "O#8": "0.10 -0.04 0.02", "O#9": "0.02 0.06 0.02", "O#10": "0.00 -0.02 0.14"}, "changes_of_bonds_with_those_moves": {"Si#2–O#5": -0.73, "Si#2–O#4": -0.74, "Si#2–O#6": 0.84, "Al#1–O#7": 1.53, "Al#1–O#8": -0.38, "Al#1–O#9": -0.3, "Al#1–O#10": 0.11}, "isotopes_in_r²SCAN": [{"change": "³⁰Si in place of ²⁸Si at Si#2", "wavenumber_cm⁻¹": 785, "shift_cm⁻¹": -4.2}, {"change": "¹⁸O in place of ¹⁶O at O#7", "wavenumber_cm⁻¹": 765, "shift_cm⁻¹": -23.7}]}, {"r²SCAN_wavenumber_cm⁻¹": 715, "degeneracy": 1, "lies": "3% above the host's phonon bands, but so near them that the longest longitudinal optical waves, which the cell lacks, may reach it", "shares_of_its_kinetic_energy": {"O#8": 0.29, "Al#1": 0.28, "O#9": 0.19}, "moves_for_a_longest_of_1": {"Al#1": "0.39 -0.65 0.00", "O#3": "-0.05 0.08 -0.01", "O#4": "-0.02 -0.05 -0.01", "O#7": "0.01 0.13 -0.01", "O#8": "-0.75 0.63 -0.20", "O#9": "-0.16 0.77 0.15", "O#10": "-0.04 0.04 0.11"}, "changes_of_bonds_with_those_moves": {"Al#1–O#8": 1.63, "Al#1–O#9": -1.42, "Al#1–O#10": 0.12}}], "light_atoms_in_r²SCAN": [{"atom": "Si#2", "neighbours_Å": {"O#3": 1.632, "O#5": 1.661, "O#4": 1.661, "O#6": 1.673}, "principal_axes": [{"axis": "-0.87 -0.49 0.08", "force_constant_eV/Å²": 45.0, "own_wavenumber_cm⁻¹": 661, "quartiles_cm⁻¹": [300, 560, 910]}, {"axis": "-0.49 0.87 -0.01", "force_constant_eV/Å²": 41.6, "own_wavenumber_cm⁻¹": 636, "quartiles_cm⁻¹": [330, 560, 850]}, {"axis": "0.06 0.05 1.00", "force_constant_eV/Å²": 30.7, "own_wavenumber_cm⁻¹": 546, "quartiles_cm⁻¹": [250, 450, 790]}]}, {"atom": "Al#1", "neighbours_Å": {"O#7": 1.744, "O#8": 1.798, "O#9": 1.801, "O#10": 1.805}, "principal_axes": [{"axis": "-0.88 -0.47 -0.01", "force_constant_eV/Å²": 30.3, "own_wavenumber_cm⁻¹": 552, "quartiles_cm⁻¹": [330, 410, 790]}, {"axis": "-0.47 0.88 -0.02", "force_constant_eV/Å²": 25.5, "own_wavenumber_cm⁻¹": 507, "quartiles_cm⁻¹": [350, 410, 720]}, {"axis": "-0.02 0.01 1.00", "force_constant_eV/Å²": 17.9, "own_wavenumber_cm⁻¹": 425, "quartiles_cm⁻¹": [230, 370, 500]}]}], "bonds_by_method_Å": {"mean from Si#2 to O#3, O#5, O#4 and O#6": {"r²SCAN": 1.657, "HSE06": 1.656, "PBEsol": 1.672, "RPBE": 1.666}, "mean from Al#1 to O#7, O#8, O#9 and O#10": {"r²SCAN": 1.787, "HSE06": 1.79, "PBEsol": 1.803, "RPBE": 1.792}}, "host_crystal": {"primitive_cell_Å": ["6.6346 0.0248 0.0275", "-1.6479 2.8543 0.0000", "1.6985 0.9806 8.6074"], "supercell_matrices": {"84 sites": [[1, 2, -1], [0, -2, -1], [-1, 2, 0]]}}, "run_times": ["r²SCAN relaxation, force constants and local modes, in VASP, in the small cell (84 atoms): 10,878 s on 16 vCPUs (AMD EPYC).", "HSE06 relaxation and displacements, in VASP, in the small cell (84 atoms): 3,704 s on 32 vCPUs (AMD EPYC).", "PBEsol relaxation and displacements, in VASP, in the small cell (84 atoms): 693 s on 16 vCPUs (AMD EPYC).", "RPBE relaxation and displacements, in VASP, in the small cell (84 atoms): 1,083 s on 16 vCPUs (AMD EPYC).", "r²SCAN single point at another spin, in VASP, in the small cell (84 atoms): 398 s on 16 vCPUs (AMD EPYC)."]}